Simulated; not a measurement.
{"property": "nucleation of a metal on a surface: a small cluster, flat against heaped", "metal": "Mo", "atoms": 4, "substrate": "Ir(111)", "series": ["Mo clusters on Ir(111), by the number of atoms", "Clusters of 4 atoms on Ir(111), by the metal", "Clusters of 4 Mo atoms, by the substrate"], "slab": "The slab was cut from the bulk crystal, and its lowest 32 atoms are held. Its cell has 64 atoms.", "method": "Plane-wave PAW DFT, with a dipole correction, a 3×3 k-mesh and 0.15 eV of Gaussian smearing, from which the energies are extrapolated to none. r²SCAN+rVV10 (cutoff 570 eV) chose the structures. RPBE (420 eV) and PBEsol (420 eV) relaxed those again wherever they give a value, with no wider search. Each of these has its own lattice constant. In the DFT code each final energy had a search for lower electronic states with collinear spins, which doesn't try every magnetic order. There is no spin–orbit, zero-point or thermal term, and no vibrations were calculated. The free atom is in each method's lowest state, which needn't be the real atom's.", "search": "The learned potentials PET-MAD-S v1.6.0 and PET-OMat-S v1.0.0 (with D3) relaxed 256 random, grown and altered starts, and any that split or came within 4.3 Å of its periodic image was dropped. r²SCAN+rVV10 at 450 eV on a 2×2 k-mesh shifted off Γ began to relax 12 of their low structures, and went on with 4, of which 3 had the full settings. A potential also chose some of the relaxations' steps, but every structure here ends on DFT's own forces (at most 0.06 eV/Å, or 0.08 in the other relaxed methods).", "definitions": "A cluster is heaped if an atom sits on top of others, or stands over 1.2 Å above one and clearly further from the slab, so an upright one counts. Any other is called flat, and can be tilted, puckered or even three-dimensional. Either may be a saddle. One under which a bond of the slab has parted counts apart, as reacted. Reactions, alloying and defects weren't searched for. But for their difference, the energies are of the lower of flat and heaped, and a positive binding is a gain.", "known_errors": "This method missed our own marks against measurements. In r²SCAN+rVV10, dimers' binding on metals had a median error of 47% (0.09 eV; always guessing the measured median gives 34%), too strong in 6 of 14, with the right sign in 10 of 11 changes over 0.1 eV. Lone atoms' binding, nearly all on metals, had a median error of 26% (0.53 eV; always guessing the measured median gives 15%), too strong in 21 of 26, with the right sign in 48 of 62 changes over 0.1 eV. Whether the flat cluster of six is the lower gave the observed wetting in 50 of 59 pairs, and wrongly said 'wets' in 9 and 'does not wet' in 0, while guessing that metals alone are wetted gets 50. No nitride, silica or passivated face was among these. A search of twice the effort from another seed, on 25 random pairs of this sort, ended over 0.1 eV lower for 8 of 129 structures and as much higher for 1 (by at most 1.2 eV, or 11% of that one's binding against free atoms). It found 6 forms that the first hadn't, and missed 3. With a denser mesh (and a metal one layer thicker) or a wider sheet, the binding per atom of 12 clusters of four against free atoms moved by at most 0.09 eV (2%). Heaped less flat moved by at most 0.11 eV (10% of its mean size), but for one case whose new search missed the lowest heap, by 2.0 eV.", "doubts": ["Some of these results are doubtful; see the notes after them."], "energies_eV": {"heaped less flat, for the whole cluster (positive if flat is lower)": {"r²SCAN+rVV10": 1.61, "RPBE": 1.24, "PBEsol": 1.61}, "binding per atom, against lone adatoms": {"r²SCAN+rVV10": 0.28, "RPBE": 0.24, "PBEsol": 0.36}, "binding of the last atom, against a lone adatom": {"r²SCAN+rVV10": 0.16, "RPBE": 0.1, "PBEsol": 0.3}, "energy per atom over the bulk metal": {"r²SCAN+rVV10": 0.88, "RPBE": 0.82, "PBEsol": 0.92}, "binding per atom, against free atoms": {"r²SCAN+rVV10": 5.11, "RPBE": 4.83, "PBEsol": 6.2}, "binding against two clusters, of 2 and 2 atoms": {"r²SCAN+rVV10": 1.37, "RPBE": 1.24, "PBEsol": 1.52}}, "agreement_on_the_sign": {"heaped less flat, for the whole cluster (positive if flat is lower)": "all 3 methods agree", "binding per atom, against lone adatoms": "all 3 methods agree"}, "reacted_over_the_lowest_intact_in_r²SCAN+rVV10_eV": -0.19, "structures_in_r²SCAN+rVV10": {"surface_cell_ang": [[10.84, 0.0], [5.42, 9.39]], "flat": {"shape": "planar", "raised_atoms": 0, "distances_between_neighbours_ang": [2.49, 2.5, 2.5, 2.52, 2.71], "each_atom's_nearest_in_the_slab_ang": ["Ir 2.54, Ir 2.57, Ir 2.59", "Ir 2.51, Ir 2.51, Ir 2.81", "Ir 2.58, Ir 2.58, Ir 2.61", "Ir 2.58, Ir 2.59, Ir 2.62"], "heights_over_the_clean_slab's_highest_atom_but_H_ang": [2.07, 2.13, 2.08, 2.08], "largest_move_of_a_slab_atom_but_H_ang": 0.11, "bader_charge_e": 1.97, "atoms'_Hirshfeld_moments_muB": [0.3, 0.0, 0.0, 0.1], "moment_of_the_cell_muB": 0.4, "work_function_eV": 3.94, "binding_within_the_cluster_lifted_off_and_frozen_eV": 6.42, "binding_of_that_frozen_cluster_to_the_slab_eV": 14.02, "distance_to_its_periodic_image_ang": 7.5, "atoms_from_its_middle_ang": ["Mo 1.83 -1.05 -0.02", "Mo -1.82 1.04 0.04", "Mo -0.69 -1.17 -0.01", "Mo 0.68 1.17 -0.01"], "nearest_slab_atoms_ang": ["Ir -0.77 2.06 -2.00", "Ir -2.18 -0.38 -2.00", "Ir 0.57 -0.34 -2.11", "Ir 3.32 -0.31 -1.99", "Ir 2.00 2.07 -2.03", "Ir -0.80 -2.77 -2.03", "Ir 1.92 -2.72 -1.99", "Ir -3.49 2.01 -2.00"]}, "heaped": {"shape": "three-dimensional", "raised_atoms": 1, "distances_between_neighbours_ang": [2.41, 2.41, 2.41, 2.84, 2.84, 2.84], "each_atom's_nearest_in_the_slab_ang": ["Ir 2.48, Ir 2.48, Ir 2.52", "Ir 2.48, Ir 2.48, Ir 2.52", "Ir 3.98", "Ir 2.48, Ir 2.48, Ir 2.52"], "heights_over_the_clean_slab's_highest_atom_but_H_ang": [2.0, 2.0, 3.76, 2.0], "largest_move_of_a_slab_atom_but_H_ang": 0.17, "bader_charge_e": 1.96, "atoms'_Hirshfeld_moments_muB": [0.0, 0.0, 0.0, 0.0], "moment_of_the_cell_muB": 0.0, "work_function_eV": 3.87, "binding_within_the_cluster_lifted_off_and_frozen_eV": 5.58, "binding_of_that_frozen_cluster_to_the_slab_eV": 13.25, "distance_to_its_periodic_image_ang": 8.0, "atoms_from_its_middle_ang": ["Mo 1.42 0.82 -0.44", "Mo 0.00 -1.64 -0.44", "Mo 0.00 0.00 1.32", "Mo -1.42 0.82 -0.44"], "nearest_slab_atoms_ang": ["Ir 0.00 1.65 -2.29", "Ir -1.43 -0.83 -2.29", "Ir 1.43 -0.83 -2.29", "Ir 2.80 1.62 -2.39", "Ir 0.00 -3.24 -2.39", "Ir -2.80 1.62 -2.39"]}, "reacted": {"shape": "three-dimensional", "distances_between_neighbours_ang": [2.51, 2.51, 2.52, 2.66, 2.67, 2.68], "each_atom's_nearest_in_the_slab_ang": ["Ir 2.53, Ir 2.56, Ir 2.57", "Ir 2.51, Ir 2.51", "Ir 2.72, Ir 2.73, Ir 2.74, Ir 2.74, Ir 2.74, Ir 2.75", "Ir 2.53, Ir 2.56, Ir 2.57"], "heights_over_the_clean_slab's_highest_atom_but_H_ang": [2.08, 2.06, 0.09, 2.08], "slab_bonds_parted": {"Ir–Ir": 11}, "largest_move_of_a_slab_atom_but_H_ang": 2.74, "bader_charge_e": 2.59, "atoms'_Hirshfeld_moments_muB": [0.0, 0.0, 0.0, 0.0], "moment_of_the_cell_muB": 0.0, "work_function_eV": 4.06, "distance_to_its_periodic_image_ang": 8.2, "atoms_from_its_middle_ang": ["Mo 1.33 0.78 0.50", "Mo -1.34 0.77 0.48", "Mo 0.02 -0.01 -1.49", "Mo -0.01 -1.54 0.50"], "nearest_slab_atoms_ang": ["Ir -1.33 2.38 -1.44", "Ir -2.73 -0.04 -1.44", "Ir 2.51 -1.45 0.61", "Ir 1.39 2.39 -1.49", "Ir -1.37 -2.40 -1.49", "Ir 1.37 -2.38 -1.50", "Ir 2.75 0.01 -1.50", "Ir -1.35 -0.79 -3.73", "Ir 0.01 1.56 -3.73", "Ir 1.36 -0.79 -3.75"]}}, "lone_adatom": {"binding_against_the_free_atom_eV": {"r²SCAN+rVV10": 4.83, "RPBE": 4.59, "PBEsol": 5.84}, "in_r²SCAN+rVV10": {"each_atom's_nearest_in_the_slab_ang": ["Ir 2.35, Ir 2.35, Ir 2.35"], "heights_over_the_clean_slab's_highest_atom_but_H_ang": [1.75], "largest_move_of_a_slab_atom_but_H_ang": 0.17, "bader_charge_e": 0.83, "atoms'_Hirshfeld_moments_muB": [0.0], "moment_of_the_cell_muB": 0.0, "work_function_eV": 4.55}}, "free_atom's_unpaired_electrons": {"r²SCAN+rVV10": 6.0, "RPBE": 6.0, "PBEsol": 6.0}, "bulk_metal_cohesive_energy_eV": {"r²SCAN+rVV10": 5.99, "RPBE": 5.65, "PBEsol": 7.12}, "clean_slab_in_r²SCAN+rVV10": {"work_function_eV": 5.57}, "other_runs": "Those of the lone adatom, the clean slab and the other references are in this pair's record of two atoms, and each smaller cluster's in its own.", "notes_on_the_results": {"doubts": ["With 4 Mo a reacted structure lies lower in r²SCAN+rVV10, so the intact ones that the energies use are only metastable."]}, "run_times": ["search for a cluster's structures on the learned potential PET-MAD-S v1.6.0 (68 atoms): 477 s on 8 vCPUs (AMD EPYC).", "search for a cluster's structures on the learned potential PET-OMat-S v1.0.0 (68 atoms): 465 s on 8 vCPUs (Intel Xeon).", "r²SCAN+rVV10 points of a first look at a cluster (first steps chosen on PET-MAD-S v1.6.0, corrected to them), in the DFT code, 8 runs (68 atoms): 271 to 788 s each on 8 vCPUs (AMD EPYC, Intel Xeon).", "r²SCAN+rVV10 points of a first look at a cluster (first steps chosen on PET-OMat-S v1.0.0, corrected to them), in the DFT code, 4 runs (68 atoms): 362 to 785 s each on 8 vCPUs (AMD EPYC, Intel Xeon).", "r²SCAN+rVV10 points that relax a cluster (first steps chosen on PET-OMat-S v1.0.0, corrected to them), in the DFT code, 2 runs (68 atoms): 637 to 1,134 s each on 8 vCPUs (Intel Xeon).", "r²SCAN+rVV10 points that relax a cluster, with the search for lower states (first steps chosen on PET-OMat-S v1.0.0, corrected to them), in the DFT code, 2 runs (68 atoms): 1,356 to 3,088 s each on 16 vCPUs (AMD EPYC, Intel Xeon).", "r²SCAN+rVV10 points that relax a cluster, with the search for lower states (first steps chosen on PET-MAD-S v1.6.0, corrected to them), in the DFT code (68 atoms): 1,456 s on 16 vCPUs (Intel Xeon).", "RPBE points that relax a cluster, with the search for lower states (first steps chosen on PET-OMat-S v1.0.0, corrected to them), in the DFT code (68 atoms): 411 s on 16 vCPUs (AMD EPYC).", "PBEsol points that relax a cluster, with the search for lower states (first steps chosen on PET-OMat-S v1.0.0, corrected to them), in the DFT code (68 atoms): 761 s on 16 vCPUs (Intel Xeon).", "r²SCAN+rVV10 single points of a cluster lifted off its slab, with the search for lower states, in the DFT code, 2 runs (4 atoms): 352 to 389 s each on 8 vCPUs (AMD EPYC, Intel Xeon).", "RPBE points that relax a cluster, with the search for lower states (first steps chosen on PET-MAD-S v1.6.0, corrected to them), in the DFT code (68 atoms): 379 s on 16 vCPUs (Intel Xeon).", "PBEsol points that relax a cluster, with the search for lower states (first steps chosen on PET-MAD-S v1.6.0, corrected to them), in the DFT code (68 atoms): 296 s on 16 vCPUs (Intel Xeon)."]}